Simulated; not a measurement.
{"material": "P6₃mc InN(10-10) on Pbam Pb₃O₄(110)", "family": "junctions of semiconductors and insulators", "design": {"substrate": "Pb3O4", "film": "InN", "fit": 1}, "method": "One abrupt interface between two stoichiometric slabs in vacuum, at 0 K, with the film strained to the substrate. Indices are on the axes of each space group's standard setting. Each crystal was relaxed beforehand in r²SCAN+rVV10 in VASP. The learned potential PET-MAD ranked its faces and endings, and with D3 chose the arrangement, and but for magnetic metals and some other magnets set the film's thinning and inner displacements and each slab's far face, which DFT holds as they are. r²SCAN+rVV10 in our DFT code (PAW, 480 eV, dipole correction) relaxed up to 6 Å on each side of the interface, and the same atoms of each slab alone, for up to three pairs of endings. The values are those of the pair with the highest work of separation less the cost of its two cuts, which is the potential's less what the bare slabs gain in DFT. Band edges are those of the unstrained bulk crystals in HSE06, plus any spin–orbit shift from r²SCAN in VASP, lined up by the atoms' potentials in each slab's middle, and followed to the interface along any field there.", "check_against_measurements": {"summary": "The valence offsets were compared with published measurements on 103 pairs, whatever face was measured, and the conduction offsets on 40, many of them derived from measured gaps. They were 0.91 and 0.93 eV off (root mean square). Half of the valence offsets were within 0.38 eV, but 19 missed by over 1 eV, and the worst by 3.9 eV. Sorted afterwards, those with a face that is said to be made neutral by a partly filled plane, or with a warning of a field, did no better than predicting no change, and those with a gap of over 6 eV were about 1.2 eV off. The work and the dipole are unchecked. About a fifth of the library was added after this comparison: most of its magnets, ordered alloys and semimetals, every crystal of over 24 atoms, and those with Pr, Nd or a noble gas.", "properties": {"valence offset": {"bar": "missed, with a mean error in a change of 0.92 eV, against a bar of 0.35 and 1.76 for predicting no change", "least_change_taken_as_resolved": "0.95 eV"}, "conduction offset": {"bar": "missed, with a mean error in a change of 0.70 eV, against a bar of 0.35 and 1.42 for predicting no change", "least_change_taken_as_resolved": "0.95 eV"}}}, "warnings": ["Nothing tests how far the two crystals would react in time, or whether this interface could be grown. Other faces, endings or oxygen contents can give very different values."], "caution": "Some of these results are doubtful; see the notes after them.", "substrate": {"formula": "Pb3O4", "space_group": "Pbam", "lattice_lengths_A": [6.808, 9.883, 3.439], "face": "(110)", "cells_in_the_ending": 1, "outer_planes_before_relaxing": "Pb₂O, O at 0.5 Å, O₂ at 1.6 Å, Pb₂O at 2.0 Å", "on_the_relaxed_bare_face": "each element's outermost atom lies at a depth of 0.0 Å for O and 0.1 Å for Pb", "hse06_gap_eV": 1.74, "r2scan_rvv10_gap_without_spin_orbit_coupling_eV": 1.23, "spin_orbit_coupling_included": true, "bare_ionisation_energy_eV": 5.58, "bare_electron_affinity_eV": 3.84}, "film": {"formula": "InN", "space_group": "P6_3mc", "lattice_lengths_A": [3.54, 3.54, 5.723], "face": "(10-10)", "cells_in_the_ending": 1, "outer_planes_before_relaxing": "InN, InN at 1.0 Å", "on_the_relaxed_bare_face": "each element's outermost atom lies at a depth of 0.0 Å for N and 0.3 Å for In", "note": "The lattice lengths are the unstrained crystal's, and the bare levels the strained film's.", "hse06_gap_eV": 0.68, "r2scan_rvv10_gap_without_spin_orbit_coupling_eV": 0.04, "spin_orbit_coupling_included": true, "bare_ionisation_energy_eV": 5.98, "bare_electron_affinity_eV": 5.29}, "fit": "2 cells of InN(10-10) on 1 of Pb₃O₄(110), with [1-210] along [001], in 41.3 Å² and 120 atoms; the film is strained by +4.9% and −2.9% in the plane and −0.3% along its normal", "values": {"valence_offset_eV": 0.11, "conduction_offset_eV": -0.94, "work_of_separation_J_per_m2": 1.35, "shortest_distance_across_A": 2.15, "interface_dipole_eV": 0.51, "alignment": "between types I and II, as the two valence edges are nearly level"}, "standard_errors": {}, "definitions": {"valence_offset_eV": "The film's valence edge less the substrate's.", "conduction_offset_eV": "The film's conduction edge less the substrate's.", "work_of_separation_J_per_m2": "The energy to part the interface into two relaxed slabs, with the film still strained.", "shortest_distance_across_A": "The shortest distance between an atom of the substrate and one of the film.", "interface_dipole_eV": "How far joining raises the film's levels against the substrate's, from where a common vacuum level puts them."}, "search": ["the learned potential PET-MAD, with D3's dispersion, relaxed 32 placings, and has a work of separation of 1.37 J/m² for this one", "Pb₃O₄ ends, before relaxing and in one cell of its face, in Pb₂O, O at 0.5 Å, O₂ at 1.6 Å, Pb₂O at 2.0 Å", "InN ends, before relaxing and in one cell of its face, in InN, InN at 1.0 Å"], "other_endings": [], "bonding": "shortest distance across 2.15 Å (In–O, the film's atom first); contacts within 1.17 times their covalent radii and 0.7 Å of both atoms' shortest: In–O 4.8 per nm² at 2.15–2.20 Å, N–Pb 4.8 per nm² at 2.42–2.51 Å, In–Pb 2.4 per nm² at 3.16 Å", "structure": {"cell_A": [[3.439, 0.0, 0.0], [0.0, 12.001, 0.0], [0.0, 0.0, 60.48]], "symbols": "O Pb Pb O O O Pb Pb O O O Pb Pb O O Pb Pb O O O Pb Pb O O O Pb Pb O O Pb Pb O O O Pb Pb O O O Pb Pb O O Pb Pb O O O Pb Pb O O O Pb Pb O In N In N In N In N In N In N In N In N In N In N In N In N In N In N In N In N In N In N In N In N In N In N In N In N In N In N In N In N In N In N In N In N", "substrate_atoms": 56, "positions_from_the_learned_potential_A": [[3.44, 10.56, 7.83], [1.72, 3.04, 7.97], [1.72, 9.08, 8.05], [1.72, 5.42, 8.33], [1.72, 1.0, 9.3], [0.0, 3.39, 9.43], [3.44, 11.63, 9.66], [0.0, 5.6, 9.67], [3.44, 7.76, 9.94], [1.72, 10.24, 10.08], [1.72, 5.71, 11.12], [1.72, 2.17, 11.45], [1.72, 8.1, 11.49], [0.0, 0.59, 11.59], [0.0, 6.72, 13.39], [1.72, 11.21, 13.51], [1.72, 5.15, 13.6], [1.72, 1.62, 13.89], [1.72, 9.09, 14.9], [0.0, 11.58, 15.06], [0.0, 7.72, 15.31], [0.0, 1.72, 15.31], [0.0, 3.87, 15.56], [1.72, 6.36, 15.72], [1.72, 1.83, 16.73], [1.72, 10.3, 17.02], [1.72, 4.24, 17.11], [0.0, 8.73, 17.23], [0.0, 2.86, 19.0], [1.72, 7.34, 19.12], [1.72, 1.28, 19.2], [1.72, 9.76, 19.5], [1.72, 5.22, 20.51], [0.0, 7.71, 20.66], [0.0, 3.86, 20.92], [0.0, 9.86, 20.92], [0.0, 0.01, 21.17], [1.72, 2.5, 21.32], [1.72, 9.97, 22.33], [1.72, 6.44, 22.63], [1.72, 0.38, 22.71], [0.0, 4.86, 22.83], [3.41, 10.97, 24.62], [1.73, 3.46, 24.72], [1.69, 9.41, 24.73], [1.71, 5.89, 25.21], [1.69, 1.32, 25.96], [0.01, 3.85, 26.29], [3.4, 0.05, 26.5], [3.39, 6.03, 26.56], [3.44, 8.15, 26.64], [1.67, 10.68, 26.96], [1.39, 5.91, 28.17], [1.43, 2.87, 28.19], [1.59, 8.8, 28.2], [0.07, 0.96, 28.46], [0.57, 8.77, 52.35], [0.57, 0.76, 52.65], [2.29, 11.98, 51.73], [2.29, 9.79, 51.65], [2.29, 8.95, 49.55], [2.29, 0.77, 49.64], [0.57, 11.99, 48.6], [0.57, 9.78, 48.58], [0.56, 8.98, 46.57], [0.57, 0.77, 46.57], [2.29, 11.98, 45.53], [2.28, 9.77, 45.52], [2.28, 8.98, 43.51], [2.29, 0.77, 43.51], [0.57, 11.98, 42.47], [0.56, 9.77, 42.47], [0.56, 8.98, 40.45], [0.57, 0.77, 40.46], [2.29, 11.98, 39.42], [2.28, 9.77, 39.41], [2.28, 8.98, 37.4], [2.29, 0.77, 37.4], [0.57, 11.98, 36.36], [0.56, 9.77, 36.36], [0.57, 8.96, 34.35], [0.53, 0.77, 34.35], [2.25, 11.96, 33.32], [2.29, 9.76, 33.34], [2.31, 9.0, 31.31], [2.19, 0.76, 31.32], [0.47, 11.95, 30.29], [0.56, 9.81, 30.29], [0.57, 2.77, 52.35], [0.57, 6.76, 52.65], [2.29, 5.98, 51.73], [2.29, 3.79, 51.65], [2.29, 2.95, 49.55], [2.29, 6.77, 49.64], [0.57, 5.99, 48.6], [0.57, 3.78, 48.58], [0.56, 2.98, 46.57], [0.57, 6.77, 46.57], [2.29, 5.98, 45.53], [2.28, 3.77, 45.52], [2.28, 2.98, 43.51], [2.29, 6.77, 43.51], [0.57, 5.98, 42.47], [0.56, 3.77, 42.47], [0.56, 2.98, 40.45], [0.57, 6.77, 40.46], [2.29, 5.98, 39.42], [2.28, 3.77, 39.41], [2.28, 2.98, 37.4], [2.29, 6.77, 37.4], [0.57, 5.98, 36.36], [0.56, 3.77, 36.36], [0.56, 2.97, 34.36], [0.6, 6.76, 34.33], [2.32, 5.98, 33.27], [2.28, 3.78, 33.35], [2.28, 2.94, 31.36], [2.39, 6.76, 31.2], [0.68, 5.83, 30.24], [0.55, 3.69, 30.31]], "relaxed_positions_A": [[3.44, 10.56, 7.83], [1.72, 3.04, 7.97], [1.72, 9.08, 8.05], [1.72, 5.42, 8.33], [1.72, 1.0, 9.3], [0.0, 3.39, 9.43], [3.44, 11.63, 9.66], [0.0, 5.6, 9.67], [3.44, 7.76, 9.94], [1.72, 10.24, 10.08], [1.72, 5.71, 11.12], [1.72, 2.17, 11.45], [1.72, 8.1, 11.49], [0.0, 0.59, 11.59], [0.0, 6.72, 13.39], [1.72, 11.21, 13.51], [1.72, 5.15, 13.6], [1.72, 1.62, 13.89], [1.72, 9.09, 14.9], [0.0, 11.58, 15.06], [0.0, 7.72, 15.31], [0.0, 1.72, 15.31], [0.0, 3.87, 15.56], [1.72, 6.36, 15.72], [1.72, 1.83, 16.73], [1.72, 10.3, 17.02], [1.72, 4.24, 17.11], [0.0, 8.73, 17.23], [0.0, 2.86, 19.0], [1.72, 7.34, 19.12], [1.72, 1.28, 19.2], [1.72, 9.76, 19.5], [1.72, 5.22, 20.51], [0.0, 7.71, 20.66], [0.0, 3.86, 20.92], [0.0, 9.86, 20.92], [0.0, 0.01, 21.17], [1.72, 2.5, 21.32], [1.72, 9.97, 22.33], [1.72, 6.44, 22.63], [1.72, 0.38, 22.71], [0.0, 4.86, 22.83], [3.42, 10.99, 24.61], [1.72, 3.48, 24.74], [1.7, 9.42, 24.78], [1.7, 5.89, 25.2], [1.69, 1.32, 25.94], [0.0, 3.87, 26.29], [3.41, 0.06, 26.49], [3.38, 6.04, 26.56], [3.45, 8.15, 26.61], [1.68, 10.67, 26.93], [1.4, 5.93, 28.15], [1.45, 2.86, 28.2], [1.6, 8.78, 28.22], [0.07, 0.95, 28.45], [0.57, 8.76, 52.34], [0.58, 0.75, 52.64], [2.3, 11.98, 51.72], [2.29, 9.78, 51.64], [2.29, 8.95, 49.55], [2.29, 0.76, 49.63], [0.57, 11.99, 48.59], [0.57, 9.78, 48.58], [0.57, 8.98, 46.56], [0.57, 0.77, 46.56], [2.29, 11.98, 45.52], [2.29, 9.77, 45.52], [2.29, 8.98, 43.5], [2.29, 0.77, 43.51], [0.57, 11.98, 42.46], [0.57, 9.77, 42.46], [0.57, 8.98, 40.44], [0.57, 0.77, 40.45], [2.29, 11.98, 39.41], [2.29, 9.77, 39.4], [2.29, 8.98, 37.39], [2.29, 0.77, 37.39], [0.57, 11.98, 36.35], [0.57, 9.77, 36.35], [0.57, 8.96, 34.35], [0.53, 0.77, 34.34], [2.25, 11.95, 33.31], [2.29, 9.76, 33.32], [2.3, 8.99, 31.3], [2.19, 0.76, 31.3], [0.47, 11.94, 30.29], [0.55, 9.8, 30.27], [0.57, 2.76, 52.34], [0.58, 6.75, 52.64], [2.3, 5.98, 51.72], [2.29, 3.78, 51.64], [2.29, 2.95, 49.55], [2.29, 6.76, 49.63], [0.57, 5.99, 48.59], [0.57, 3.78, 48.58], [0.57, 2.98, 46.56], [0.57, 6.77, 46.56], [2.29, 5.98, 45.52], [2.29, 3.77, 45.52], [2.29, 2.98, 43.5], [2.29, 6.77, 43.51], [0.57, 5.98, 42.46], [0.57, 3.77, 42.46], [0.57, 2.98, 40.44], [0.57, 6.77, 40.45], [2.29, 5.98, 39.41], [2.29, 3.77, 39.4], [2.29, 2.98, 37.39], [2.29, 6.77, 37.39], [0.57, 5.98, 36.35], [0.57, 3.77, 36.35], [0.56, 2.97, 34.35], [0.61, 6.76, 34.31], [2.33, 5.97, 33.26], [2.28, 3.78, 33.33], [2.28, 2.94, 31.35], [2.41, 6.76, 31.19], [0.7, 5.82, 30.24], [0.54, 3.69, 30.29]], "largest_force_eV_per_A": 0.059}, "notes_on_the_results": {"warnings": ["r²SCAN all but closes InN's gap, so its edges are less sure."]}, "run_times": ["structure search with the learned potential PET-MAD and D3 (120 atoms): 283 s on 16 vCPUs (AMD EPYC).", "r²SCAN+rVV10 potentials and edges of a bulk crystal in our DFT code, 2 runs (4 to 14 atoms): 4 to 8 s each on 16 vCPUs (AMD EPYC).", "HSE06 band edges of a bulk crystal in our DFT code, 2 runs (4 to 14 atoms): 6 to 11 s each on 16 vCPUs (AMD EPYC, Intel Xeon).", "r²SCAN+rVV10 relaxation of a slab in our DFT code, 3 runs (56 to 120 atoms): 63 to 623 s each on 16 vCPUs (AMD EPYC, Intel Xeon).", "r²SCAN+rVV10 single point of a slab in our DFT code, 3 runs (56 to 120 atoms): 31 to 238 s each on 16 vCPUs (AMD EPYC, Intel Xeon)."]}